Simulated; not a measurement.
{"material": "amorphous Al₅₁Sr₂₉Si₂₀ oxide", "family": "silicate, aluminate and oxynitride glasses", "design": {"Al": 51, "Mg": 0, "Sr": 29, "La": 0, "Y": 0, "Sc": 0, "Ta": 0, "Ti": 0, "nitrogen": 0}, "nominal_atomic_percent": {"Al": 20.77, "Sr": 11.81, "Si": 8.15, "O": 59.27}, "method": "One small cell of this glass, which a learned potential quenched from the melt. r²SCAN in the DFT code relaxed the atoms without spin, in a cell whose volume the potential had set, and HSE06 was run on the result. A gap lies between a cell's highest filled and lowest empty levels at Γ, so tail and defect states count. The formation energy is from the elements' crystals and O₂ and N₂ molecules, with no correction. The quench is many orders of magnitude faster than any real melt's, and the glass has no hydrogen or pores, so a deposited film may be denser or lighter. This composition may crystallise or unmix when it is really melted.", "check_against_measurements": "None of these values has been checked against measurements.", "atoms_in_the_cell": {"Al": 16, "O": 47, "Si": 7, "Sr": 9}, "shows_crystalline_order": false, "formation_energy_ev_per_atom": -3.167, "r2scan_gap_ev": 3.984, "hse06_gap_ev": 5.045, "relaxation": {"converged": true, "steps": 9, "energy_change_ev": -0.09, "largest_force_left_ev_per_angstrom": 0.058}, "structure_from_the_learned_potential": {"cubic_cell_side_angstrom": 10.358, "positions_angstrom": {"Al": [[7.623, 3.633, 5.359], [8.758, 2.961, 0.616], [1.734, 9.495, 1.646], [4.112, 8.66, 3.042], [6.393, 8.573, 1.205], [4.804, 7.734, 6.122], [3.881, 0.179, 7.196], [4.574, 2.742, 8.095], [9.196, 0.87, 8.644], [5.754, 3.162, 0.514], [3.237, 4.874, 6.9], [3.246, 1.313, 2.465], [6.038, 5.52, 7.113], [0.258, 6.455, 7.109], [8.58, 4.29, 8.463], [4.34, 0.417, 0.098]], "O": [[5.908, 2.91, 9.181], [10.308, 6.398, 5.344], [6.01, 3.364, 4.696], [9.126, 2.62, 9.125], [9.555, 6.66, 2.874], [2.315, 9.736, 7.073], [4.266, 6.381, 7.131], [2.643, 8.084, 2.212], [0.509, 0.334, 8.617], [2.662, 0.281, 0.668], [1.849, 0.212, 3.11], [10.347, 9.23, 1.304], [7.585, 4.352, 6.995], [4.274, 1.786, 6.412], [8.297, 0.386, 7.249], [5.546, 7.739, 2.502], [3.87, 7.956, 4.657], [7.99, 4.709, 10.134], [10.218, 3.933, 0.996], [9.417, 1.356, 1.363], [1.706, 8.335, 9.436], [5.504, 5.005, 0.737], [4.542, 1.973, 1.052], [5.038, 4.044, 6.888], [4.505, 10.283, 2.614], [3.32, 4.236, 5.201], [3.096, 3.74, 8.398], [7.197, 10.023, 4.932], [4.001, 2.209, 3.823], [6.298, 6.157, 8.757], [0.177, 8.247, 7.317], [1.825, 5.81, 7.325], [9.631, 5.665, 8.314], [7.292, 7.19, 0.476], [6.427, 6.927, 6.019], [8.525, 10.116, 9.844], [4.99, 9.221, 7.029], [3.988, 1.022, 8.775], [7.209, 2.772, 1.399], [9.828, 10.272, 5.013], [0.724, 4.524, 3.441], [8.591, 4.644, 4.332], [7.73, 9.572, 1.897], [2.107, 5.292, 1.209], [1.975, 2.711, 1.994], [5.484, 9.436, 10.337], [8.379, 2.05, 5.156]], "Si": [[8.422, 0.446, 5.613], [1.189, 9.225, 8.191], [4.449, 3.001, 5.193], [6.719, 5.756, 10.267], [9.882, 5.561, 3.995], [1.213, 4.147, 1.888], [9.023, 10.154, 1.045]], "Sr": [[3.148, 6.383, 9.484], [7.01, 8.741, 8.284], [1.741, 2.22, 9.778], [10.012, 6.715, 0.472], [0.157, 1.836, 3.649], [7.682, 7.828, 4.073], [6.405, 1.292, 3.194], [1.297, 8.71, 4.908], [3.898, 5.624, 2.956]]}}, "structure_relaxed_by_dft": {"cubic_cell_side_angstrom": 10.358, "positions_angstrom": {"Al": [[7.641, 3.616, 5.351], [8.762, 2.95, 0.629], [1.722, 9.529, 1.674], [4.114, 8.672, 3.058], [6.394, 8.571, 1.213], [4.801, 7.712, 6.121], [3.898, 0.168, 7.222], [4.598, 2.735, 8.077], [9.184, 0.857, 8.645], [5.771, 3.159, 0.483], [3.234, 4.865, 6.894], [3.242, 1.338, 2.484], [6.03, 5.505, 7.092], [0.266, 6.446, 7.096], [8.565, 4.298, 8.46], [4.34, 0.416, 0.127]], "O": [[5.942, 2.929, 9.15], [10.308, 6.394, 5.327], [6.03, 3.374, 4.669], [9.125, 2.616, 9.127], [9.519, 6.633, 2.86], [2.324, 9.731, 7.072], [4.282, 6.349, 7.129], [2.629, 8.115, 2.242], [0.499, 0.325, 8.599], [2.654, 0.31, 0.696], [1.836, 0.241, 3.14], [10.34, 9.233, 1.321], [7.595, 4.366, 6.973], [4.291, 1.772, 6.417], [8.294, 0.354, 7.25], [5.548, 7.756, 2.524], [3.853, 7.943, 4.662], [7.999, 4.719, 10.131], [10.201, 3.932, 1.031], [9.426, 1.357, 1.39], [1.691, 8.337, 9.43], [5.519, 4.997, 0.725], [4.552, 1.991, 1.043], [5.04, 4.017, 6.832], [4.485, 10.287, 2.585], [3.318, 4.245, 5.187], [3.116, 3.727, 8.367], [7.126, 10.039, 4.962], [4.006, 2.199, 3.858], [6.288, 6.142, 8.746], [0.19, 8.242, 7.295], [1.834, 5.822, 7.325], [9.643, 5.656, 8.308], [7.275, 7.191, 0.46], [6.425, 6.913, 5.99], [8.513, 10.121, 9.863], [4.992, 9.193, 7.042], [4.009, 1.018, 8.793], [7.209, 2.758, 1.385], [9.759, 10.214, 4.975], [0.791, 4.579, 3.429], [8.677, 4.558, 4.323], [7.733, 9.565, 1.91], [2.071, 5.32, 1.164], [1.994, 2.743, 1.989], [5.476, 9.42, 10.343], [8.392, 2.029, 5.191]], "Si": [[8.385, 0.424, 5.613], [1.186, 9.22, 8.176], [4.476, 3.021, 5.214], [6.722, 5.751, 10.254], [9.899, 5.554, 3.982], [1.216, 4.157, 1.875], [9.021, 10.163, 1.063]], "Sr": [[3.163, 6.419, 9.451], [6.979, 8.737, 8.301], [1.756, 2.225, 9.743], [10.015, 6.723, 0.481], [0.161, 1.856, 3.709], [7.707, 7.882, 4.077], [6.365, 1.298, 3.207], [1.299, 8.734, 4.916], [3.825, 5.641, 3.017]]}}, "run_times": ["a learned potential's quench at 7 K/ps in LAMMPS, 4 melts to a run, 4 runs (398 to 403 atoms): 4,617 to 4,876 s each on 4 vCPUs (Intel Xeon).", "a learned potential's quench of 6 small cells in LAMMPS (79 atoms): 135 s on 4 vCPUs (Intel Xeon).", "r²SCAN relaxation, 6 runs (76 to 79 atoms): 25 to 61 s each on 16 vCPUs (AMD EPYC, Intel Xeon).", "r²SCAN single point, 6 runs (76 to 79 atoms): 5 to 16 s each on 16 vCPUs (AMD EPYC, Intel Xeon).", "HSE06 single point, 6 runs (76 to 79 atoms): 14 to 71 s each on 16 vCPUs (AMD EPYC, Intel Xeon)."]}